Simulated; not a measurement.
{"formula": "Ca4Sb3", "space_group": "Pbam", "property": "band gap", "method": {"name": "HSE06, without phonons or spin–orbit coupling, but for the values that name the coupling", "program": "dft", "known_error": "In our tests on 27 semiconductors to which it gave under 1 eV, HSE06 missed the measured gap by 0.2 eV on average."}, "notes": ["The change that spin–orbit coupling makes to the gap is from HSE06 made self-consistent with it.", "Coordinates of k are in the reciprocal axes of the conventional cell."], "structure": {"cell": {"a": 12.188, "b": 12.602, "c": 11.091}, "sites": [["Ca", "4e", 0, 0, 0.1895], ["Ca", "4g", 0.1006, 0.2925, 0], ["Ca", "4g", 0.2245, 0.5772, 0], ["Ca", "4h", 0.1306, 0.1483, 0.5], ["Ca", "8i", 0.0875, 0.7367, 0.2656], ["Ca", "8i", 0.1813, 0.4381, 0.3253], ["Sb", "4f", 0, 0.5, 0.1304], ["Sb", "4g", 0.1374, 0.8548, 0], ["Sb", "4h", 0.0396, 0.6082, 0.5], ["Sb", "4h", 0.1308, 0.8879, 0.5], ["Sb", "8i", 0.1677, 0.1762, 0.2332]], "relaxed_in": "r²SCAN+rVV10", "starting_structure": "a guess, made by putting other elements into another crystal's structure, and relaxing or resizing it with learned potentials"}, "values": {"band_gap_eV": 0.63, "gap_type": "indirect", "valence_top_at": "zone-boundary point k = (0.5, 0.5, 0)", "conduction_bottom_at": "zone-boundary point k = (0, 0, 0.5)", "least_direct_gap_eV": 0.68, "least_direct_gap_at": "zone-boundary point k = (0, 0.5, 0.5)", "band_gap_with_spin_orbit_eV": 0.6, "least_direct_gap_with_spin_orbit_eV": 0.65}, "ground_state": {"method": "r²SCAN+rVV10", "program": "dft", "energy_above_hull_meV_per_atom": 0, "band_gap_eV": 0.37, "band_gap_with_spin_orbit_eV": 0.33, "magnetic_order": "none"}, "run_times": {"this_property": ["HSE06 single point with band energies, 2 runs (56 atoms, 2 k-points): 64 s (bands at 3 k-points) and 2.0 min (bands at 7 k-points) on 32 vCPUs (Intel Xeon).", "HSE06+SOC single point with band energies (56 atoms, 2 k-points, bands at 3 k-points): 17 min on 32 vCPUs (Intel Xeon).", "Together these used 11 vCPU-hours."]}}